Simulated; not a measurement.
{"material": "P-3m1 PtS₂(0001) on P-31m SrSb₂O₆(11-20)", "family": "junctions of semiconductors and insulators", "design": {"substrate": "SrSb2O6", "film": "PtS2", "fit": 1}, "method": "One abrupt interface between two stoichiometric slabs in vacuum, at 0 K, with the film strained to the substrate. Indices are on the axes of each space group's standard setting. Each crystal was relaxed beforehand in r²SCAN+rVV10 in VASP. The learned potential PET-MAD ranked its faces and endings, and with D3 chose the arrangement, and but for magnetic metals and some other magnets set the film's thinning and inner displacements and each slab's far face, which DFT holds as they are. r²SCAN+rVV10 in our DFT code (PAW, 480 eV, dipole correction) relaxed up to 6 Å on each side of the interface, and the same atoms of each slab alone, for up to three pairs of endings. The values are those of the pair with the highest work of separation less the cost of its two cuts, which is the potential's less what the bare slabs gain in DFT. Band edges are those of the unstrained bulk crystals in HSE06, plus any spin–orbit shift from r²SCAN in VASP, lined up by the atoms' potentials in each slab's middle, and followed to the interface along any field there.", "check_against_measurements": {"summary": "The valence offsets were compared with published measurements on 103 pairs, whatever face was measured, and the conduction offsets on 40, many of them derived from measured gaps. They were 0.91 and 0.93 eV off (root mean square). Half of the valence offsets were within 0.38 eV, but 19 missed by over 1 eV, and the worst by 3.9 eV. Sorted afterwards, those with a face that is said to be made neutral by a partly filled plane, or with a warning of a field, did no better than predicting no change, and those with a gap of over 6 eV were about 1.2 eV off. The work and the dipole are unchecked. About a fifth of the library was added after this comparison: most of its magnets, ordered alloys and semimetals, every crystal of over 24 atoms, and those with Pr, Nd or a noble gas.", "properties": {"valence offset": {"bar": "missed, with a mean error in a change of 0.92 eV, against a bar of 0.35 and 1.76 for predicting no change", "least_change_taken_as_resolved": "0.95 eV"}, "conduction offset": {"bar": "missed, with a mean error in a change of 0.70 eV, against a bar of 0.35 and 1.42 for predicting no change", "least_change_taken_as_resolved": "0.95 eV"}}}, "warnings": ["Nothing tests how far the two crystals would react in time, or whether this interface could be grown. Other faces, endings or oxygen contents can give very different values."], "substrate": {"formula": "SrSb2O6", "space_group": "P-31m", "lattice_lengths_A": [5.286, 5.286, 5.347], "face": "(11-20)", "cells_in_the_ending": 1, "outer_planes_before_relaxing": "O₂, O at 0.3 Å, SrSb₂ at 1.0 Å, O at 1.6 Å", "on_the_relaxed_bare_face": "each element's outermost atom lies at a depth of 0.0 Å for O, 1.0 Å for Sr and 1.1 Å for Sb", "hse06_gap_eV": 4.86, "r2scan_rvv10_gap_without_spin_orbit_coupling_eV": 3.7, "spin_orbit_coupling_included": true, "bare_ionisation_energy_eV": 8.85, "bare_electron_affinity_eV": 3.99}, "film": {"formula": "PtS2", "space_group": "P-3m1", "lattice_lengths_A": [3.556, 3.556, 5.094], "face": "(0001)", "cells_in_the_ending": 1, "outer_planes_before_relaxing": "S, Pt at 1.2 Å, S at 2.5 Å", "on_the_relaxed_bare_face": "each element's outermost atom lies at a depth of 0.0 Å for S and 1.2 Å for Pt", "note": "The lattice lengths are the unstrained crystal's, and the bare levels the strained film's.", "hse06_gap_eV": 1.2, "r2scan_rvv10_gap_without_spin_orbit_coupling_eV": 0.73, "spin_orbit_coupling_included": true, "bare_ionisation_energy_eV": 5.98, "bare_electron_affinity_eV": 4.78}, "fit": "9 cells of PtS₂(0001) on 2 of SrSb₂O₆(11-20), with [2-1-10] along [1-101], in 97.9 Å² and 261 atoms; the film is strained by +0.2% and −0.9% in the plane and +0.5% along its normal", "values": {"valence_offset_eV": 2.68, "conduction_offset_eV": -0.98, "work_of_separation_J_per_m2": 0.35, "shortest_distance_across_A": 2.84, "interface_dipole_eV": -0.19, "alignment": "straddling (type I), with the lower conduction edge in PtS₂ and the higher valence edge in PtS₂"}, "standard_errors": {}, "definitions": {"valence_offset_eV": "The film's valence edge less the substrate's.", "conduction_offset_eV": "The film's conduction edge less the substrate's.", "work_of_separation_J_per_m2": "The energy to part the interface into two relaxed slabs, with the film still strained.", "shortest_distance_across_A": "The shortest distance between an atom of the substrate and one of the film.", "interface_dipole_eV": "How far joining raises the film's levels against the substrate's, from where a common vacuum level puts them."}, "search": ["the learned potential PET-MAD, with D3's dispersion, relaxed 32 placings, and has a work of separation of 0.35 J/m² for this one", "SrSb₂O₆ ends, before relaxing and in one cell of its face, in O₂, O at 0.3 Å, SrSb₂ at 1.0 Å, O at 1.6 Å", "PtS₂ ends, before relaxing and in one cell of its face, in S, Pt at 1.2 Å, S at 2.5 Å"], "other_endings": [], "bonding": "shortest distance across 2.84 Å (S–O, the film's atom first); contacts within 1.17 times their covalent radii and 0.7 Å of both atoms' shortest: S–Sr 2.0 per nm² at 3.35–3.40 Å", "structure": {"cell_A": [[5.347, 9.156, 0.0], [-5.347, 9.156, 0.0], [0.0, 0.0, 57.6]], "symbols": "O O O Sr Sb Sb O O O O O O Sr Sb Sb O O O O O O Sr Sb Sb O O O O O O Sr Sb Sb O O O O O O Sr Sb Sb O O O O O O Sr Sb Sb O O O O O O Sr Sb Sb O O O O O O Sr Sb Sb O O O O O O Sr Sb Sb O O O O O O Sr Sb Sb O O O O O O Sr Sb Sb O O O O O O Sr Sb Sb O O O O O O Sr Sb Sb O O O O O O Sr Sb Sb O O O S Pt S S Pt S S Pt S S Pt S S Pt S S Pt S S Pt S S Pt S S Pt S S Pt S S Pt S S Pt S S Pt S S Pt S S Pt S S Pt S S Pt S S Pt S S Pt S S Pt S S Pt S S Pt S S Pt S S Pt S S Pt S S Pt S S Pt S S Pt S S Pt S S Pt S S Pt S S Pt S S Pt S S Pt S S Pt S S Pt S S Pt S S Pt S S Pt S S Pt S S Pt S S Pt S S Pt S S Pt S S Pt S", "substrate_atoms": 126, "positions_from_the_learned_potential_A": [[-3.76, 10.86, 7.27], [1.59, 7.45, 7.27], [1.15, 4.58, 7.86], [0.12, 9.15, 8.29], [2.3, 6.11, 8.34], [-3.04, 12.19, 8.34], [-1.77, 13.73, 8.6], [3.7, 7.31, 9.26], [-1.65, 11.0, 9.26], [1.46, 6.31, 10.09], [1.46, 2.85, 10.1], [1.57, 9.15, 10.3], [-0.13, 4.58, 10.86], [-2.67, 10.69, 10.96], [2.68, 7.62, 10.96], [3.81, 9.15, 11.56], [-1.56, 12.0, 11.96], [-1.56, 15.46, 11.96], [-3.78, 10.88, 12.61], [1.57, 7.43, 12.61], [1.57, 4.58, 12.96], [-0.0, 9.16, 13.61], [2.67, 6.1, 13.61], [-2.67, 12.21, 13.61], [-1.57, 13.73, 14.26], [3.78, 7.43, 14.61], [-1.57, 10.88, 14.61], [1.57, 6.3, 15.26], [1.57, 2.85, 15.26], [1.57, 9.16, 15.6], [-0.0, 4.58, 16.25], [-2.67, 10.68, 16.25], [2.67, 7.63, 16.25], [3.78, 9.16, 16.9], [-1.57, 12.01, 17.25], [-1.57, 15.46, 17.25], [-3.78, 10.88, 17.9], [1.57, 7.43, 17.9], [1.57, 4.58, 18.25], [0.0, 9.16, 18.9], [2.67, 6.1, 18.9], [-2.67, 12.21, 18.9], [-1.57, 13.73, 19.55], [3.71, 7.5, 19.88], [-1.64, 10.81, 19.88], [1.54, 6.3, 20.54], [1.54, 2.86, 20.55], [1.46, 9.16, 21.01], [0.14, 4.58, 21.68], [-2.72, 10.69, 21.55], [2.63, 7.62, 21.54], [3.71, 9.15, 22.23], [-1.51, 12.03, 22.39], [-1.49, 15.46, 22.41], [-3.72, 11.0, 23.27], [1.58, 7.26, 23.21], [1.74, 4.55, 23.92], [5.27, 9.14, 24.17], [2.98, 6.11, 24.16], [-2.31, 12.19, 24.18], [-1.17, 13.75, 24.66], [3.66, 7.5, 25.17], [-1.48, 10.82, 25.12], [1.59, 10.86, 7.27], [-3.76, 7.45, 7.27], [1.15, 13.73, 7.86], [-5.23, 9.15, 8.29], [-3.04, 6.11, 8.34], [2.3, 12.19, 8.34], [-1.77, 4.58, 8.6], [-1.65, 7.31, 9.26], [3.7, 11.0, 9.26], [1.46, 15.46, 10.09], [1.46, 12.01, 10.1], [-3.78, 9.15, 10.3], [-0.13, 13.73, 10.86], [2.68, 10.69, 10.96], [-2.67, 7.62, 10.96], [-1.53, 9.15, 11.56], [-1.56, 2.85, 11.96], [-1.56, 6.3, 11.96], [1.57, 10.88, 12.61], [-3.78, 7.43, 12.61], [1.57, 13.73, 12.96], [0.0, 18.31, 13.61], [-2.67, 6.1, 13.61], [2.67, 12.21, 13.61], [-1.57, 4.58, 14.26], [-1.57, 7.43, 14.61], [3.78, 10.88, 14.61], [1.57, 15.46, 15.26], [1.57, 12.01, 15.26], [-3.78, 9.16, 15.6], [-0.0, 13.73, 16.25], [2.67, 10.68, 16.25], [-2.67, 7.63, 16.25], [-1.57, 9.16, 16.9], [-1.57, 2.85, 17.25], [-1.57, 6.3, 17.25], [1.57, 10.88, 17.9], [-3.78, 7.43, 17.9], [1.57, 13.73, 18.25], [0.0, 18.31, 18.9], [-2.67, 6.1, 18.9], [2.67, 12.21, 18.9], [-1.57, 4.58, 19.55], [-1.64, 7.5, 19.87], [3.71, 10.81, 19.87], [1.54, 15.45, 20.55], [1.54, 12.02, 20.54], [-3.89, 9.15, 21.02], [0.13, 13.73, 21.68], [2.63, 10.69, 21.54], [-2.72, 7.63, 21.55], [-1.61, 9.16, 22.2], [-1.49, 2.86, 22.38], [-1.5, 6.28, 22.38], [1.6, 11.06, 23.22], [-3.68, 7.33, 23.3], [1.77, 13.77, 23.94], [-0.0, 9.17, 24.11], [-2.27, 6.13, 24.18], [3.02, 12.21, 24.14], [-1.13, 4.56, 24.62], [-1.38, 7.46, 25.13], [3.75, 10.82, 25.13], [-0.68, 13.38, 50.33], [2.89, 5.23, 49.09], [-0.68, 15.4, 47.86], [-0.67, 13.36, 45.22], [2.89, 5.21, 43.99], [-0.67, 15.38, 42.76], [-0.67, 13.36, 40.1], [2.89, 5.21, 38.87], [-0.67, 15.38, 37.64], [-0.67, 13.36, 34.98], [2.89, 5.21, 33.75], [-0.67, 15.38, 32.52], [-0.7, 13.3, 29.88], [2.89, 5.18, 28.66], [-0.65, 15.32, 27.45], [-4.24, 7.28, 50.33], [4.67, 8.28, 49.09], [-4.24, 9.3, 47.86], [1.11, 16.41, 45.22], [4.67, 8.26, 43.99], [-4.24, 9.27, 42.76], [1.11, 16.41, 40.1], [4.67, 8.26, 38.87], [-4.24, 9.27, 37.64], [1.11, 16.41, 34.98], [4.67, 8.26, 33.75], [-4.24, 9.27, 32.52], [1.12, 16.38, 29.86], [4.67, 8.22, 28.65], [-4.26, 9.24, 27.37], [-2.46, 10.33, 50.33], [1.11, 2.18, 49.09], [-2.46, 12.35, 47.86], [-2.45, 10.31, 45.22], [1.11, 2.16, 43.99], [-2.45, 12.32, 42.76], [-2.45, 10.31, 40.1], [1.11, 2.16, 38.87], [-2.45, 12.32, 37.64], [-2.45, 10.31, 34.98], [1.11, 2.16, 33.75], [-2.45, 12.32, 32.52], [-2.44, 10.25, 29.83], [1.1, 2.12, 28.64], [-2.48, 12.32, 27.42], [1.11, 10.33, 50.33], [-0.68, 11.34, 49.09], [1.11, 12.35, 47.86], [1.11, 10.31, 45.22], [-0.67, 11.32, 43.99], [1.11, 12.32, 42.76], [1.11, 10.31, 40.1], [-0.67, 11.32, 38.87], [1.11, 12.32, 37.64], [1.11, 10.31, 34.98], [-0.67, 11.32, 33.75], [1.11, 12.32, 32.52], [1.09, 10.27, 29.86], [-0.67, 11.27, 28.62], [1.13, 12.29, 27.41], [-2.46, 4.22, 50.33], [1.11, 14.39, 49.09], [-2.46, 6.24, 47.86], [2.89, 13.36, 45.22], [1.11, 14.37, 43.99], [-2.45, 6.22, 42.76], [2.89, 13.36, 40.1], [1.11, 14.37, 38.87], [-2.45, 6.22, 37.64], [2.89, 13.36, 34.98], [1.11, 14.37, 33.75], [-2.45, 6.22, 32.52], [-2.42, 4.16, 29.9], [1.11, 14.31, 28.69], [-2.5, 6.14, 27.43], [-0.68, 7.28, 50.33], [-2.46, 8.28, 49.09], [-0.68, 9.3, 47.86], [-0.67, 7.25, 45.22], [-2.46, 8.26, 43.99], [-0.67, 9.27, 42.76], [-0.67, 7.25, 40.1], [-2.46, 8.26, 38.87], [-0.67, 9.27, 37.64], [-0.67, 7.25, 34.98], [-2.46, 8.26, 33.75], [-0.67, 9.27, 32.52], [-0.71, 7.23, 29.86], [-2.46, 8.21, 28.6], [-0.64, 9.23, 27.41], [2.89, 7.28, 50.33], [1.11, 8.28, 49.09], [2.89, 9.3, 47.86], [2.89, 7.25, 45.22], [1.11, 8.26, 43.99], [2.89, 9.27, 42.76], [2.89, 7.25, 40.1], [1.11, 8.26, 38.87], [2.89, 9.27, 37.64], [2.89, 7.25, 34.98], [1.11, 8.26, 33.75], [2.89, 9.27, 32.52], [2.91, 7.22, 29.89], [1.11, 8.22, 28.67], [2.88, 9.24, 27.44], [-0.68, 1.17, 50.33], [2.89, 11.34, 49.09], [-0.68, 3.19, 47.86], [4.68, 10.31, 45.22], [2.89, 11.32, 43.99], [-0.67, 3.17, 42.76], [4.68, 10.31, 40.1], [2.89, 11.32, 38.87], [-0.67, 3.17, 37.64], [4.68, 10.31, 34.98], [2.89, 11.32, 33.75], [-0.67, 3.17, 32.52], [4.68, 10.27, 29.87], [2.9, 11.27, 28.66], [-0.68, 3.15, 27.43], [1.11, 4.22, 50.33], [-0.68, 5.23, 49.09], [1.11, 6.24, 47.86], [1.11, 4.2, 45.22], [-0.67, 5.21, 43.99], [1.11, 6.22, 42.76], [1.11, 4.2, 40.1], [-0.67, 5.21, 38.87], [1.11, 6.22, 37.64], [1.11, 4.2, 34.98], [-0.67, 5.21, 33.75], [1.11, 6.22, 32.52], [1.1, 4.16, 29.86], [-0.67, 5.17, 28.64], [1.12, 6.19, 27.4]], "relaxed_positions_A": [[-3.76, 10.86, 7.27], [1.59, 7.45, 7.27], [1.15, 4.58, 7.86], [0.12, 9.15, 8.29], [2.3, 6.11, 8.34], [-3.04, 12.19, 8.34], [-1.77, 13.73, 8.6], [3.7, 7.31, 9.26], [-1.65, 11.0, 9.26], [1.46, 6.31, 10.09], [1.46, 2.85, 10.1], [1.57, 9.15, 10.3], [-0.13, 4.58, 10.86], [-2.67, 10.69, 10.96], [2.68, 7.62, 10.96], [3.81, 9.15, 11.56], [-1.56, 12.0, 11.96], [-1.56, 15.46, 11.96], [-3.78, 10.88, 12.61], [1.57, 7.43, 12.61], [1.57, 4.58, 12.96], [0.0, 9.16, 13.61], [2.67, 6.1, 13.61], [-2.67, 12.21, 13.61], [-1.57, 13.73, 14.26], [3.78, 7.43, 14.61], [-1.57, 10.88, 14.61], [1.57, 6.3, 15.26], [1.57, 2.85, 15.26], [1.57, 9.16, 15.6], [0.0, 4.58, 16.25], [-2.67, 10.68, 16.25], [2.67, 7.63, 16.25], [3.78, 9.16, 16.9], [-1.57, 12.01, 17.25], [-1.57, 15.46, 17.25], [-3.78, 10.88, 17.9], [1.57, 7.43, 17.9], [1.57, 4.58, 18.25], [0.0, 9.16, 18.9], [2.67, 6.1, 18.9], [-2.67, 12.21, 18.9], [-1.57, 13.73, 19.55], [3.71, 7.49, 19.87], [-1.64, 10.82, 19.87], [1.55, 6.3, 20.53], [1.54, 2.85, 20.54], [1.46, 9.16, 21.0], [0.14, 4.58, 21.68], [-2.72, 10.68, 21.55], [2.63, 7.63, 21.53], [3.71, 9.16, 22.21], [-1.51, 12.02, 22.38], [-1.49, 15.47, 22.4], [-3.72, 11.01, 23.25], [1.59, 7.25, 23.2], [1.74, 4.55, 23.93], [5.28, 9.14, 24.16], [2.98, 6.1, 24.15], [-2.31, 12.19, 24.17], [-1.16, 13.75, 24.59], [3.65, 7.49, 25.17], [-1.51, 10.81, 25.11], [1.59, 10.86, 7.27], [-3.76, 7.45, 7.27], [1.15, 13.73, 7.86], [-5.23, 9.15, 8.29], [-3.04, 6.11, 8.34], [2.3, 12.19, 8.34], [-1.77, 4.58, 8.6], [-1.65, 7.31, 9.26], [3.7, 11.0, 9.26], [1.46, 15.46, 10.09], [1.46, 12.01, 10.1], [-3.78, 9.15, 10.3], [-0.13, 13.73, 10.86], [2.68, 10.69, 10.96], [-2.67, 7.62, 10.96], [-1.53, 9.15, 11.56], [-1.56, 2.85, 11.96], [-1.56, 6.3, 11.96], [1.57, 10.88, 12.61], [-3.78, 7.43, 12.61], [1.57, 13.73, 12.96], [0.0, 18.31, 13.61], [-2.67, 6.1, 13.61], [2.67, 12.21, 13.61], [-1.57, 4.58, 14.26], [-1.57, 7.43, 14.61], [3.78, 10.88, 14.61], [1.57, 15.46, 15.26], [1.57, 12.01, 15.26], [-3.78, 9.16, 15.6], [0.0, 13.73, 16.25], [2.67, 10.68, 16.25], [-2.67, 7.63, 16.25], [-1.57, 9.16, 16.9], [-1.57, 2.85, 17.25], [-1.57, 6.3, 17.25], [1.57, 10.88, 17.9], [-3.78, 7.43, 17.9], [1.57, 13.73, 18.25], [0.0, 18.31, 18.9], [-2.67, 6.1, 18.9], [2.67, 12.21, 18.9], [-1.57, 4.58, 19.55], [-1.64, 7.49, 19.87], [3.71, 10.81, 19.87], [1.55, 15.46, 20.55], [1.54, 12.01, 20.53], [-3.89, 9.15, 21.01], [0.14, 13.73, 21.69], [2.63, 10.69, 21.53], [-2.71, 7.63, 21.55], [-1.6, 9.16, 22.19], [-1.49, 2.85, 22.37], [-1.5, 6.29, 22.37], [1.61, 11.07, 23.21], [-3.68, 7.32, 23.28], [1.77, 13.77, 23.94], [0.01, 9.17, 24.1], [-2.26, 6.13, 24.17], [3.03, 12.22, 24.13], [-1.12, 4.56, 24.57], [-1.39, 7.46, 25.11], [3.74, 10.83, 25.12], [-0.68, 13.38, 50.35], [2.89, 5.23, 49.11], [-0.68, 15.4, 47.89], [-0.67, 13.36, 45.25], [2.89, 5.21, 44.01], [-0.67, 15.38, 42.78], [-0.67, 13.36, 40.12], [2.89, 5.21, 38.89], [-0.67, 15.38, 37.66], [-0.67, 13.36, 35.0], [2.89, 5.21, 33.77], [-0.67, 15.38, 32.54], [-0.7, 13.29, 29.88], [2.89, 5.18, 28.65], [-0.64, 15.32, 27.43], [-4.24, 7.28, 50.35], [4.67, 8.28, 49.11], [-4.24, 9.3, 47.89], [1.11, 16.41, 45.25], [4.67, 8.26, 44.01], [-4.24, 9.27, 42.78], [1.11, 16.41, 40.12], [4.67, 8.26, 38.89], [-4.24, 9.27, 37.66], [1.11, 16.41, 35.0], [4.67, 8.26, 33.77], [-4.24, 9.27, 32.54], [1.12, 16.38, 29.85], [4.67, 8.22, 28.64], [-4.26, 9.24, 27.35], [-2.46, 10.33, 50.35], [1.11, 2.18, 49.11], [-2.46, 12.35, 47.89], [-2.46, 10.31, 45.25], [1.11, 2.16, 44.01], [-2.46, 12.32, 42.78], [-2.46, 10.31, 40.12], [1.11, 2.16, 38.89], [-2.46, 12.32, 37.66], [-2.46, 10.31, 35.0], [1.11, 2.16, 33.77], [-2.46, 12.32, 32.54], [-2.44, 10.25, 29.82], [1.1, 2.12, 28.63], [-2.48, 12.32, 27.4], [1.11, 10.33, 50.35], [-0.68, 11.34, 49.11], [1.11, 12.35, 47.89], [1.11, 10.31, 45.25], [-0.67, 11.32, 44.01], [1.11, 12.32, 42.78], [1.11, 10.31, 40.12], [-0.67, 11.32, 38.89], [1.11, 12.32, 37.66], [1.11, 10.31, 35.0], [-0.67, 11.32, 33.77], [1.11, 12.32, 32.54], [1.09, 10.27, 29.86], [-0.67, 11.27, 28.61], [1.13, 12.29, 27.4], [-2.46, 4.22, 50.35], [1.11, 14.39, 49.11], [-2.46, 6.24, 47.89], [2.89, 13.36, 45.25], [1.11, 14.37, 44.01], [-2.46, 6.22, 42.78], [2.89, 13.36, 40.12], [1.11, 14.37, 38.89], [-2.46, 6.22, 37.66], [2.89, 13.36, 35.0], [1.11, 14.37, 33.77], [-2.46, 6.22, 32.54], [-2.42, 4.16, 29.9], [1.11, 14.31, 28.69], [-2.5, 6.13, 27.41], [-0.68, 7.28, 50.35], [-2.46, 8.28, 49.11], [-0.68, 9.3, 47.89], [-0.67, 7.25, 45.25], [-2.46, 8.26, 44.01], [-0.67, 9.27, 42.78], [-0.67, 7.25, 40.12], [-2.46, 8.26, 38.89], [-0.67, 9.27, 37.66], [-0.67, 7.25, 35.0], [-2.46, 8.26, 33.77], [-0.67, 9.27, 32.54], [-0.71, 7.23, 29.85], [-2.46, 8.22, 28.58], [-0.64, 9.23, 27.39], [2.89, 7.28, 50.35], [1.11, 8.28, 49.11], [2.89, 9.3, 47.89], [2.89, 7.25, 45.25], [1.11, 8.26, 44.01], [2.89, 9.27, 42.78], [2.89, 7.25, 40.12], [1.11, 8.26, 38.89], [2.89, 9.27, 37.66], [2.89, 7.25, 35.0], [1.11, 8.26, 33.77], [2.89, 9.27, 32.54], [2.91, 7.22, 29.88], [1.11, 8.22, 28.66], [2.87, 9.24, 27.42], [-0.68, 1.17, 50.35], [2.89, 11.34, 49.11], [-0.68, 3.19, 47.89], [4.67, 10.31, 45.25], [2.89, 11.32, 44.01], [-0.67, 3.17, 42.78], [4.67, 10.31, 40.12], [2.89, 11.32, 38.89], [-0.67, 3.17, 37.66], [4.67, 10.31, 35.0], [2.89, 11.32, 33.77], [-0.67, 3.17, 32.54], [4.68, 10.26, 29.87], [2.9, 11.27, 28.66], [-0.67, 3.14, 27.42], [1.11, 4.22, 50.35], [-0.68, 5.23, 49.11], [1.11, 6.24, 47.89], [1.11, 4.2, 45.25], [-0.67, 5.21, 44.01], [1.11, 6.22, 42.78], [1.11, 4.2, 40.12], [-0.67, 5.21, 38.89], [1.11, 6.22, 37.66], [1.11, 4.2, 35.0], [-0.67, 5.21, 33.77], [1.11, 6.22, 32.54], [1.1, 4.16, 29.86], [-0.67, 5.17, 28.63], [1.12, 6.19, 27.39]], "largest_force_eV_per_A": 0.049}, "run_times": ["structure search with the learned potential PET-MAD and D3 (261 atoms): 431 s on 16 vCPUs (Intel Xeon).", "r²SCAN+rVV10 potentials and edges of a bulk crystal in our DFT code, 2 runs (3 to 9 atoms): 4 to 5 s each on 16 vCPUs (AMD EPYC).", "HSE06 band edges of a bulk crystal in our DFT code, 2 runs (3 to 9 atoms): 6 to 9 s each on 16 vCPUs (AMD EPYC, Intel Xeon).", "r²SCAN+rVV10 relaxation of a slab in our DFT code, 3 runs (126 to 261 atoms): 77 to 982 s each on 16 vCPUs (AMD EPYC, Intel Xeon).", "r²SCAN+rVV10 single point of a slab in our DFT code, 3 runs (126 to 261 atoms): 78 to 410 s each on 16 vCPUs (AMD EPYC, Intel Xeon)."]}